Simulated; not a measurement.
{"material": "P-3m1 CaCd₂P₂(0001) on Cmc2₁ Ag₅SbS₄(110)", "family": "junctions of semiconductors and insulators", "design": {"substrate": "Ag5SbS4", "film": "CaCd2P2", "fit": 1}, "method": "One abrupt interface between two stoichiometric slabs in vacuum, at 0 K, with the film strained to the substrate. Indices are on the axes of each space group's standard setting. Each crystal was relaxed beforehand in r²SCAN+rVV10 in VASP. The learned potential PET-MAD ranked its faces and endings, and with D3 chose the arrangement, and but for magnetic metals and some other magnets set the film's thinning and inner displacements and each slab's far face, which DFT holds as they are. r²SCAN+rVV10 in our DFT code (PAW, 480 eV, dipole correction) relaxed up to 6 Å on each side of the interface, and the same atoms of each slab alone, for up to three pairs of endings. The values are those of the pair with the highest work of separation less the cost of its two cuts, which is the potential's less what the bare slabs gain in DFT. Band edges are those of the unstrained bulk crystals in HSE06, plus any spin–orbit shift from r²SCAN in VASP, lined up by the atoms' potentials in each slab's middle, and followed to the interface along any field there.", "check_against_measurements": {"summary": "The valence offsets were compared with published measurements on 103 pairs, whatever face was measured, and the conduction offsets on 40, many of them derived from measured gaps. They were 0.91 and 0.93 eV off (root mean square). Half of the valence offsets were within 0.38 eV, but 19 missed by over 1 eV, and the worst by 3.9 eV. Sorted afterwards, those with a face that is said to be made neutral by a partly filled plane, or with a warning of a field, did no better than predicting no change, and those with a gap of over 6 eV were about 1.2 eV off. The work and the dipole are unchecked. About a fifth of the library was added after this comparison: most of its magnets, ordered alloys and semimetals, every crystal of over 24 atoms, and those with Pr, Nd or a noble gas.", "properties": {"valence offset": {"bar": "missed, with a mean error in a change of 0.92 eV, against a bar of 0.35 and 1.76 for predicting no change", "least_change_taken_as_resolved": "0.95 eV"}, "conduction offset": {"bar": "missed, with a mean error in a change of 0.70 eV, against a bar of 0.35 and 1.42 for predicting no change", "least_change_taken_as_resolved": "0.95 eV"}}}, "warnings": ["Nothing tests how far the two crystals would react in time, or whether this interface could be grown. Other faces, endings or oxygen contents can give very different values."], "caution": "Some of these results are doubtful; see the notes after them.", "substrate": {"formula": "Ag5SbS4", "space_group": "Cmc2_1", "lattice_lengths_A": [7.787, 12.319, 8.581], "face": "(110)", "cells_in_the_ending": 1, "outer_planes_before_relaxing": "Ag, S at 0.6 Å, S at 1.1 Å, Ag at 1.8 Å (the cut goes through a plane of Ag₂, and leaves it partly filled, with Ag)", "on_the_relaxed_bare_face": "each element's outermost atom lies at a depth of 0.0 Å for S, 0.2 Å for Ag and 2.4 Å for Sb", "hse06_gap_eV": 1.48, "r2scan_rvv10_gap_without_spin_orbit_coupling_eV": 1.01, "spin_orbit_coupling_included": true, "bare_ionisation_energy_eV": 6.17, "bare_electron_affinity_eV": 4.69}, "film": {"formula": "CaCd2P2", "space_group": "P-3m1", "lattice_lengths_A": [4.277, 4.277, 7.011], "face": "(0001)", "cells_in_the_ending": 1, "outer_planes_before_relaxing": "Cd, P at 0.9 Å, Ca at 2.5 Å", "on_the_relaxed_bare_face": "each element's outermost atom lies at a depth of 0.0 Å for Cd, 0.6 Å for P and 2.4 Å for Ca", "note": "The lattice lengths are the unstrained crystal's, and the bare levels the strained film's.", "hse06_gap_eV": 1.62, "r2scan_rvv10_gap_without_spin_orbit_coupling_eV": 1.33, "spin_orbit_coupling_included": true, "bare_ionisation_energy_eV": 4.32, "bare_electron_affinity_eV": 2.7}, "fit": "4 cells of CaCd₂P₂(0001) on 1 of Ag₅SbS₄(110), with [1-100] along [1-10], in 62.5 Å² and 160 atoms; the film is strained by +0.3% and −1.7% in the plane and +0.5% along its normal", "values": {"valence_offset_eV": 1.29, "conduction_offset_eV": 1.43, "work_of_separation_J_per_m2": 0.5, "shortest_distance_across_A": 2.51, "interface_dipole_eV": -0.55, "alignment": "staggered (type II), with the lower conduction edge in Ag₅SbS₄ and the higher valence edge in CaCd₂P₂"}, "standard_errors": {"valence_offset_eV": 0.2, "conduction_offset_eV": 0.2, "interface_dipole_eV": 0.2}, "definitions": {"valence_offset_eV": "The film's valence edge less the substrate's.", "conduction_offset_eV": "The film's conduction edge less the substrate's.", "work_of_separation_J_per_m2": "The energy to part the interface into two relaxed slabs, with the film still strained.", "shortest_distance_across_A": "The shortest distance between an atom of the substrate and one of the film.", "interface_dipole_eV": "How far joining raises the film's levels against the substrate's, from where a common vacuum level puts them.", "standard_errors": "Rough allowances for tied endings, a field in a slab, charge in r²SCAN's bands or a semimetal's gap on the k-mesh. They aren't statistical, and leave out the method's own error."}, "search": ["the learned potential PET-MAD, with D3's dispersion, relaxed 32 placings, and has a work of separation of 0.59 J/m² for this one", "Ag₅SbS₄ ends, before relaxing and in one cell of its face, in Ag, S at 0.6 Å, S at 1.1 Å, Ag at 1.8 Å (the cut goes through a plane of Ag₂, and leaves it partly filled, with Ag)", "CaCd₂P₂ ends, before relaxing and in one cell of its face, in Cd, P at 0.9 Å, Ca at 2.5 Å"], "other_endings": [], "bonding": "shortest distance across 2.51 Å (P–Ag, the film's atom first); contacts within 1.17 times their covalent radii and 0.7 Å of both atoms' shortest: P–Ag 1.6 per nm² at 2.51 Å, Cd–S 3.2 per nm² at 2.66–2.84 Å, Cd–Ag 4.8 per nm² at 3.01–3.07 Å", "structure": {"cell_A": [[7.287, 0.0, 0.0], [0.0, 8.581, 0.0], [0.0, 0.0, 69.12]], "symbols": "Ag S S Ag Ag Ag Sb Ag S S S S Ag Sb Ag Ag Ag Ag S S S S Ag Ag Ag Ag Sb Ag S S S S Ag Sb Ag Ag Ag Ag S S S S Ag Ag Ag Ag Sb Ag S S S S Ag Sb Ag Ag Ag Ag S S S S Ag Ag Ag Ag Sb Ag S S S S Ag Sb Ag Ag Ag S S Ag Cd P Ca P Cd Cd P Ca P Cd Cd P Ca P Cd Cd P Ca P Cd Cd P Ca P Cd Cd P Ca P Cd Cd P Ca P Cd Cd P Ca P Cd Cd P Ca P Cd Cd P Ca P Cd Cd P Ca P Cd Cd P Ca P Cd Cd P Ca P Cd Cd P Ca P Cd Cd P Ca P Cd Cd P Ca P Cd", "substrate_atoms": 80, "positions_from_the_learned_potential_A": [[4.09, 6.18, 7.28], [1.92, 7.11, 7.04], [6.18, 5.13, 7.58], [2.86, 8.45, 8.73], [6.97, 7.24, 8.71], [1.98, 5.63, 9.11], [5.66, 3.69, 9.45], [2.18, 3.04, 10.65], [7.09, 0.34, 10.56], [4.01, 5.09, 10.67], [3.41, 0.97, 10.77], [0.25, 4.56, 10.81], [5.3, 7.21, 11.09], [1.73, 8.02, 11.81], [5.45, 1.29, 12.41], [0.45, 2.98, 12.85], [3.69, 4.24, 13.06], [6.63, 5.69, 13.17], [1.46, 0.87, 13.79], [4.86, 7.35, 13.81], [5.53, 3.06, 14.23], [1.64, 5.16, 14.24], [3.76, 1.4, 14.86], [6.7, 8.53, 14.97], [2.59, 7.24, 15.29], [5.05, 5.69, 15.68], [1.33, 3.68, 16.18], [5.16, 2.94, 16.92], [2.95, 0.31, 17.21], [7.0, 5.16, 17.29], [6.52, 0.87, 17.32], [3.27, 4.6, 17.41], [1.07, 7.24, 17.69], [4.9, 7.97, 18.43], [1.18, 1.4, 18.94], [3.64, 2.94, 19.32], [6.81, 4.24, 19.65], [2.47, 5.69, 19.75], [4.59, 0.87, 20.37], [0.7, 7.35, 20.39], [1.37, 3.06, 20.81], [4.77, 5.16, 20.82], [6.88, 1.4, 21.44], [2.54, 8.53, 21.55], [5.71, 7.24, 21.88], [0.89, 5.69, 22.26], [4.46, 3.68, 22.76], [1.0, 2.94, 23.5], [6.08, 0.31, 23.79], [2.84, 5.16, 23.88], [2.35, 0.87, 23.9], [6.4, 4.6, 23.99], [4.2, 7.24, 24.28], [0.74, 7.97, 25.02], [4.31, 1.4, 25.52], [6.77, 2.94, 25.9], [2.65, 4.24, 26.23], [5.6, 5.69, 26.33], [0.43, 0.87, 26.96], [3.83, 7.35, 26.97], [4.49, 3.06, 27.39], [0.61, 5.16, 27.41], [2.72, 1.4, 28.03], [5.63, 0.03, 28.09], [1.61, 7.27, 28.33], [3.93, 5.65, 28.82], [0.33, 3.8, 29.43], [4.0, 2.95, 30.05], [1.87, 0.3, 30.37], [5.94, 5.35, 30.41], [5.35, 0.86, 30.52], [2.27, 4.69, 30.69], [7.19, 7.41, 30.53], [3.76, 7.97, 31.68], [0.16, 1.48, 31.92], [2.61, 3.08, 32.62], [5.48, 3.96, 32.36], [3.23, 0.83, 33.58], [0.13, 3.15, 33.68], [5.09, 2.29, 34.5], [5.08, 6.57, 62.08], [3.88, 4.42, 61.52], [6.29, 4.42, 59.73], [5.08, 6.57, 58.06], [3.88, 4.42, 57.22], [5.07, 6.57, 55.28], [3.87, 4.42, 54.42], [6.3, 4.42, 52.73], [5.08, 6.57, 51.04], [3.88, 4.42, 50.17], [5.07, 6.57, 48.24], [3.87, 4.42, 47.37], [6.3, 4.42, 45.68], [5.08, 6.57, 43.99], [3.88, 4.42, 43.12], [5.07, 6.57, 41.19], [3.88, 4.42, 40.37], [6.32, 4.41, 38.65], [5.08, 6.57, 36.85], [3.87, 4.43, 36.27], [5.08, 2.28, 62.08], [3.88, 0.13, 61.52], [6.29, 0.13, 59.73], [5.08, 2.28, 58.06], [3.88, 0.13, 57.22], [5.07, 2.28, 55.28], [3.87, 0.13, 54.42], [6.3, 0.13, 52.73], [5.08, 2.28, 51.04], [3.88, 0.13, 50.17], [5.07, 2.28, 48.24], [3.87, 0.13, 47.37], [6.3, 0.13, 45.68], [5.08, 2.28, 43.99], [3.88, 0.13, 43.12], [5.07, 2.28, 41.19], [3.88, 0.13, 40.37], [6.29, 0.13, 38.63], [5.07, 2.26, 37.02], [3.81, 0.07, 36.13], [1.43, 0.13, 62.08], [0.23, 6.57, 61.52], [2.65, 6.57, 59.73], [1.43, 0.13, 58.06], [0.24, 6.57, 57.22], [1.42, 0.13, 55.28], [0.23, 6.57, 54.42], [2.65, 6.57, 52.73], [1.43, 0.13, 51.04], [0.24, 6.57, 50.17], [1.42, 0.13, 48.24], [0.23, 6.57, 47.37], [2.65, 6.57, 45.68], [1.43, 0.13, 43.99], [0.24, 6.57, 43.12], [1.42, 0.13, 41.19], [0.23, 6.57, 40.37], [2.68, 6.59, 38.65], [1.41, 0.13, 37.0], [0.26, 6.55, 36.32], [1.43, 4.42, 62.08], [0.23, 2.28, 61.52], [2.65, 2.28, 59.73], [1.43, 4.42, 58.06], [0.24, 2.28, 57.22], [1.42, 4.42, 55.28], [0.23, 2.28, 54.42], [2.65, 2.28, 52.73], [1.43, 4.42, 51.04], [0.24, 2.28, 50.17], [1.42, 4.42, 48.24], [0.23, 2.28, 47.37], [2.65, 2.28, 45.68], [1.43, 4.42, 43.99], [0.24, 2.28, 43.12], [1.42, 4.42, 41.19], [0.22, 2.28, 40.37], [2.62, 2.26, 38.64], [1.46, 4.43, 37.03], [0.34, 2.28, 36.11]], "relaxed_positions_A": [[4.09, 6.18, 7.28], [1.92, 7.11, 7.04], [6.18, 5.13, 7.58], [2.86, 8.45, 8.73], [6.97, 7.24, 8.71], [1.98, 5.63, 9.11], [5.66, 3.69, 9.45], [2.18, 3.04, 10.65], [7.09, 0.34, 10.56], [4.01, 5.09, 10.67], [3.41, 0.97, 10.77], [0.25, 4.56, 10.81], [5.3, 7.21, 11.09], [1.73, 8.02, 11.81], [5.45, 1.29, 12.41], [0.45, 2.98, 12.85], [3.69, 4.24, 13.06], [6.63, 5.69, 13.17], [1.46, 0.87, 13.79], [4.86, 7.35, 13.81], [5.53, 3.06, 14.23], [1.64, 5.16, 14.24], [3.76, 1.4, 14.86], [6.7, 8.53, 14.97], [2.59, 7.24, 15.29], [5.05, 5.69, 15.68], [1.33, 3.68, 16.18], [5.16, 2.94, 16.92], [2.95, 0.31, 17.21], [7.0, 5.16, 17.29], [6.52, 0.87, 17.32], [3.27, 4.6, 17.41], [1.07, 7.24, 17.69], [4.9, 7.97, 18.43], [1.18, 1.4, 18.94], [3.64, 2.94, 19.32], [6.81, 4.24, 19.65], [2.47, 5.69, 19.75], [4.59, 0.87, 20.37], [0.7, 7.35, 20.39], [1.37, 3.06, 20.81], [4.77, 5.16, 20.82], [6.88, 1.4, 21.44], [2.54, 8.53, 21.55], [5.71, 7.24, 21.88], [0.89, 5.69, 22.26], [4.46, 3.68, 22.76], [1.0, 2.94, 23.5], [6.08, 0.31, 23.79], [2.84, 5.16, 23.88], [2.35, 0.87, 23.9], [6.4, 4.6, 23.99], [4.2, 7.24, 24.28], [0.74, 7.97, 25.02], [4.31, 1.4, 25.52], [6.77, 2.94, 25.9], [2.65, 4.24, 26.23], [5.6, 5.69, 26.33], [0.43, 0.87, 26.96], [3.83, 7.35, 26.97], [4.49, 3.06, 27.39], [0.61, 5.16, 27.41], [2.72, 1.4, 28.03], [5.63, 0.04, 28.11], [1.62, 7.25, 28.36], [3.95, 5.61, 28.79], [0.32, 3.8, 29.45], [3.97, 2.93, 30.1], [1.88, 0.3, 30.35], [5.94, 5.36, 30.41], [5.33, 0.86, 30.51], [2.27, 4.73, 30.64], [7.18, 7.43, 30.55], [3.76, 8.02, 31.74], [0.2, 1.45, 31.91], [2.56, 3.09, 32.58], [5.45, 3.93, 32.36], [3.21, 0.89, 33.58], [0.1, 3.14, 33.65], [5.1, 2.26, 34.52], [5.08, 6.57, 62.12], [3.88, 4.43, 61.57], [6.29, 4.43, 59.78], [5.08, 6.57, 58.11], [3.88, 4.43, 57.26], [5.07, 6.57, 55.33], [3.87, 4.43, 54.46], [6.3, 4.43, 52.77], [5.08, 6.57, 51.09], [3.88, 4.43, 50.22], [5.07, 6.57, 48.28], [3.87, 4.43, 47.42], [6.3, 4.43, 45.73], [5.08, 6.57, 44.04], [3.88, 4.43, 43.17], [5.07, 6.57, 41.24], [3.88, 4.43, 40.38], [6.32, 4.43, 38.69], [5.09, 6.57, 36.84], [3.86, 4.45, 36.28], [5.08, 2.28, 62.12], [3.88, 0.14, 61.57], [6.29, 0.14, 59.78], [5.08, 2.28, 58.11], [3.88, 0.14, 57.26], [5.07, 2.28, 55.33], [3.87, 0.14, 54.46], [6.3, 0.14, 52.77], [5.08, 2.28, 51.09], [3.88, 0.14, 50.22], [5.07, 2.28, 48.28], [3.87, 0.14, 47.42], [6.3, 0.14, 45.73], [5.08, 2.28, 44.04], [3.88, 0.14, 43.17], [5.07, 2.28, 41.24], [3.88, 0.14, 40.38], [6.31, 0.13, 38.68], [5.08, 2.29, 37.02], [3.82, 0.1, 36.24], [1.44, 0.14, 62.12], [0.24, 6.57, 61.57], [2.65, 6.58, 59.78], [1.44, 0.14, 58.11], [0.24, 6.57, 57.26], [1.43, 0.14, 55.33], [0.23, 6.58, 54.46], [2.66, 6.57, 52.77], [1.44, 0.14, 51.09], [0.24, 6.57, 50.22], [1.43, 0.14, 48.28], [0.23, 6.58, 47.42], [2.66, 6.57, 45.73], [1.44, 0.14, 44.04], [0.24, 6.57, 43.17], [1.43, 0.14, 41.24], [0.23, 6.58, 40.38], [2.67, 6.58, 38.7], [1.41, 0.14, 36.99], [0.27, 6.56, 36.29], [1.44, 4.43, 62.12], [0.24, 2.28, 61.57], [2.65, 2.28, 59.78], [1.44, 4.43, 58.11], [0.24, 2.28, 57.26], [1.43, 4.43, 55.33], [0.23, 2.28, 54.46], [2.66, 2.28, 52.77], [1.44, 4.43, 51.09], [0.24, 2.28, 50.22], [1.43, 4.43, 48.28], [0.23, 2.28, 47.42], [2.66, 2.28, 45.73], [1.44, 4.43, 44.04], [0.24, 2.28, 43.17], [1.43, 4.43, 41.24], [0.23, 2.28, 40.38], [2.62, 2.27, 38.7], [1.46, 4.44, 37.0], [0.33, 2.29, 36.16]], "largest_force_eV_per_A": 0.018}, "notes_on_the_results": {"warnings": ["Ag₅SbS₄'s bare levels, and so the dipole, are those of its partly filled plane, and may be far from a real surface's. So may the line-up, where the crystals hardly bond.", "In r²SCAN's narrower gaps the two crystals' bands overlap, so charge that passes between them may make the offsets too small."]}, "run_times": ["structure search with the learned potential PET-MAD and D3 (160 atoms): 173 s on 16 vCPUs (AMD EPYC).", "r²SCAN+rVV10 potentials and edges of a bulk crystal in our DFT code, 2 runs (5 to 20 atoms): 6 to 12 s each on 16 vCPUs (AMD EPYC).", "HSE06 band edges of a bulk crystal in our DFT code (20 atoms): 11 s on 60 vCPUs (AMD EPYC).", "HSE06 band edges of a bulk crystal in our DFT code (5 atoms): 10 s on 16 vCPUs (AMD EPYC).", "r²SCAN+rVV10 relaxation of a slab in our DFT code, 3 runs (80 to 160 atoms): 68 to 475 s each on 16 vCPUs (Intel Xeon).", "r²SCAN+rVV10 single point of a slab in our DFT code (160 atoms): 450 s on 60 vCPUs (Intel Xeon).", "r²SCAN+rVV10 single point of a slab in our DFT code, 2 runs (80 atoms): 132 to 195 s each on 16 vCPUs (Intel Xeon)."]}